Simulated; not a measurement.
{"formula": "KGd(SO4)2", "space_group": "P-1", "property": "orbital make-up of the electronic states", "method": {"name": "r²SCAN, with Löwdin's projections of the states", "program": "our DFT code", "known_error": "In our tests on 61 crystals, our DFT code and VASP agreed within 0.05 eV on a centre and 1 point on a share nine times in ten, but another choice of orbitals often changes a share by 10 to 60% of itself, and typically moves a centre by 0.1 eV, or by 0.3 for an early metal's d and 0.7 for a metal's p."}, "notes": ["Our DFT code projects the states on free atoms' orbitals, made orthogonal by Löwdin's method, and our own script averages over energy, so counts and shares are approximate.", "A shell's centre is the mean energy of the middle 80% of its filled states, over all its element's atoms, and its marks are the means around their 10% and 90% points. Its count includes its share of the bonds, so a formally empty shell has one too.", "What a shell has below the lowest energy that is counted, as in the 2s bands of N, O and F, is left out, so its count can be short.", "r²SCAN puts Gd's filled 4f states about 3 eV too high, and its empty ones too low.", "Energies are from the valence-band top, and states are counted down to −12 eV, or −17 for K 3p. A shell may have gaps between its marks, so its centre is a mean and needn't be a level. Weight in a distant band can pull a mark far out, and the centre too.", "The shares of the highest filled and the lowest empty state are means over any states that are degenerate with them. Those within 0.3 eV can differ, since a flatter band nearby can outweigh that state.", "The rest of the states lies in shells that aren't named, such as most elements' outer s, or in no orbital, as between the atoms. Most metals' empty p shells aren't projected on, so their neighbours' counts and shares take in part of that weight.", "The d shell of Gd is wide enough to take in part of the neighbours' states, so its weight in the filled states can be too high.", "These states are calculated without spin–orbit coupling, which would split Gd 4f.", "The remaining notes are on the crystal's structure and ground state.", "The gap in r²SCAN is typically 20 to 30% too narrow, by our tests.", "r²SCAN can choose the wrong magnetic order, or give one to a crystal that really has none."], "caution": "The crystal's structure or ground state is in some doubt; see the notes after the results.", "structure": {"cell": {"a": 5.453, "b": 6.844, "c": 8.771, "alpha": 97.27, "beta": 92.52, "gamma": 89.27}, "sites": [["K", "2i", 0.2521, 0.338, 0.2999], ["Gd", "2i", 0.2108, 0.1939, 0.7759], ["S", "2i", 0.2553, 0.822, 0.434], ["S", "2i", 0.2628, 0.7228, 0.9476], ["O", "2i", 0.041, 0.6873, 0.4282], ["O", "2i", 0.1059, 0.677, 0.0711], ["O", "2i", 0.1876, 0.9652, 0.3265], ["O", "2i", 0.1729, 0.9051, 0.8904], ["O", "2i", 0.254, 0.5603, 0.8195], ["O", "2i", 0.3068, 0.9169, 0.5914], ["O", "2i", 0.4742, 0.7048, 0.3818], ["O", "2i", 0.48, 0.2503, 0.9919]], "relaxed_in": "r²SCAN", "starting_structure": "a guess, made by putting other elements into another crystal's structure, and relaxing or resizing it with learned potentials"}, "values": {"filled_shells": {"K 3p": {"electrons_per_atom": 6.0, "centre_eV": -10.82, "lower_mark_eV": -10.9, "upper_mark_eV": -10.8}, "Gd 5d": {"electrons_per_atom": 1.1, "centre_eV": -4.16, "lower_mark_eV": -7.9, "upper_mark_eV": -0.8}, "Gd 4f": {"electrons_per_atom": 7.1, "centre_eV": -2.64, "lower_mark_eV": -3.0, "upper_mark_eV": -2.2}, "S 3p": {"electrons_per_atom": 1.2, "centre_eV": -6.13, "lower_mark_eV": -6.5, "upper_mark_eV": -4.2}, "O 2p": {"electrons_per_atom": 4.9, "centre_eV": -2.76, "lower_mark_eV": -6.6, "upper_mark_eV": -0.4}}, "shares_within_0.3_eV_of_the_valence_band_top_percent": {"O 2p": 98, "Gd 4f": 1, "Gd 5d": 1, "the rest": 1}, "shares_within_0.3_eV_of_the_conduction_band_bottom_percent": {"Gd 4f": 98, "O 2p": 1, "the rest": 1}, "shares_of_the_highest_filled_state_percent": {"O 2p": 99, "the rest": 1}, "shares_of_the_lowest_empty_state_percent": {"Gd 4f": 99, "the rest": 1}, "other_spins_edge_below_the_valence_band_top_eV": 0.0, "other_spins_edge_above_the_conduction_band_bottom_eV": 1.61, "top_and_bottom_have_opposite_spins": true}, "ground_state": {"method": "r²SCAN", "program": "our DFT code", "energy_above_hull_meV_per_atom": 0, "magnetic_order": "ferromagnetic", "kind_of_order_is_decided_in_this_method": false}, "notes_on_the_results": {"notes": ["The highest energy at which K 3p holds most of the states is −10.73 eV, and the next band begins 1.30 eV above that.", "The remaining notes are on the crystal's structure and ground state.", "The magnetic order is undecided, since the lowest states are too close to rank with confidence."]}, "run_times": {"this_property": ["Our DFT code, r²SCAN single point with density of states (24 atoms, 60 k-points, 560-point k-mesh for the density of states, spin-polarised): 3.9 min on 16 vCPUs (Intel Xeon)."]}}